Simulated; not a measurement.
{"material": "F-43m HfPdSn(110) on F-43m HoNiSb(110)", "family": "junctions of semiconductors and insulators", "design": {"substrate": "HoNiSb", "film": "HfPdSn", "fit": 1}, "method": "One abrupt interface between two stoichiometric slabs in vacuum, at 0 K, with the film strained to the substrate. Indices are on the axes of each space group's standard setting. Each crystal was relaxed beforehand in r²SCAN+rVV10 in VASP. The learned potential PET-MAD ranked its faces and endings, and with D3 chose the arrangement, and but for magnetic metals and some other magnets set the film's thinning and inner displacements and each slab's far face, which DFT holds as they are. r²SCAN+rVV10 in our DFT code (PAW, 480 eV, dipole correction) relaxed up to 6 Å on each side of the interface, and the same atoms of each slab alone, for up to three pairs of endings. The values are those of the pair with the highest work of separation less the cost of its two cuts, which is the potential's less what the bare slabs gain in DFT. Band edges are those of the unstrained bulk crystals in HSE06, plus any spin–orbit shift from r²SCAN in VASP, lined up by the atoms' potentials in each slab's middle, and followed to the interface along any field there.", "check_against_measurements": {"summary": "The valence offsets were compared with published measurements on 103 pairs, whatever face was measured, and the conduction offsets on 40, many of them derived from measured gaps. They were 0.91 and 0.93 eV off (root mean square). Half of the valence offsets were within 0.38 eV, but 19 missed by over 1 eV, and the worst by 3.9 eV. Sorted afterwards, those with a face that is said to be made neutral by a partly filled plane, or with a warning of a field, did no better than predicting no change, and those with a gap of over 6 eV were about 1.2 eV off. The work and the dipole are unchecked. About a fifth of the library was added after this comparison: most of its magnets, ordered alloys and semimetals, every crystal of over 24 atoms, and those with Pr, Nd or a noble gas.", "properties": {"valence offset": {"bar": "missed, with a mean error in a change of 0.92 eV, against a bar of 0.35 and 1.76 for predicting no change", "least_change_taken_as_resolved": "0.95 eV"}, "conduction offset": {"bar": "missed, with a mean error in a change of 0.70 eV, against a bar of 0.35 and 1.42 for predicting no change", "least_change_taken_as_resolved": "0.95 eV"}}}, "known_limit": "Where our DFT code holds a lanthanide's 4f shell in the core, it uses pslibrary's PAW files with an added f projector. That projector was set by agreement with VASP, so a repeat in VASP isn't wholly independent. Our DFT code often warns that a k-mesh, which is shifted off Γ, lacks the crystal's symmetry. For 107 bulk crystals with that warning, the HSE06 gaps were within 0.1 eV of VASP's. Its effect on the slabs is untested.", "warnings": ["The 4f electrons of Ho are held in the core, as for a trivalent atom, by pslibrary's PAW files with an added f projector that was set by agreement with VASP.", "Nothing tests how far the two crystals would react in time, or whether this interface could be grown. Other faces, endings or oxygen contents can give very different values."], "caution": "Some of these results are doubtful; see the notes after them.", "substrate": {"formula": "HoNiSb", "space_group": "F-43m", "lattice_lengths_A": [6.273, 6.273, 6.273], "face": "(110)", "cells_in_the_ending": 1, "outer_planes_before_relaxing": "HoNiSb, HoNiSb at 2.2 Å", "on_the_relaxed_bare_face": "each element's outermost atom lies at a depth of 0.0 Å for Sb, 0.1 Å for Ho and 0.3 Å for Ni", "hse06_gap_eV": 0.41, "r2scan_rvv10_gap_without_spin_orbit_coupling_eV": 0.39, "spin_orbit_coupling_included": true, "bare_ionisation_energy_eV": 3.89, "bare_electron_affinity_eV": 3.48}, "film": {"formula": "HfPdSn", "space_group": "F-43m", "lattice_lengths_A": [6.301, 6.301, 6.301], "face": "(110)", "cells_in_the_ending": 1, "outer_planes_before_relaxing": "HfPdSn, HfPdSn at 2.2 Å", "on_the_relaxed_bare_face": "each element's outermost atom lies at a depth of 0.0 Å for Sn, 0.3 Å for Pd and 0.3 Å for Hf", "note": "The lattice lengths are the unstrained crystal's, and the bare levels the strained film's.", "hse06_gap_eV": 0.58, "r2scan_rvv10_gap_without_spin_orbit_coupling_eV": 0.48, "spin_orbit_coupling_included": true, "bare_ionisation_energy_eV": 4.67, "bare_electron_affinity_eV": 4.09}, "fit": "1 cell of HfPdSn(110) on 1 of HoNiSb(110), with [1-10] along [1-10], in 27.8 Å² and 60 atoms; the film is strained by −0.4% and −0.4% in the plane and +0.4% along its normal", "values": {"valence_offset_eV": 0.07, "conduction_offset_eV": 0.24, "work_of_separation_J_per_m2": 3.74, "shortest_distance_across_A": 2.55, "interface_dipole_eV": 0.85, "alignment": "between types I and II, as the two valence edges are nearly level"}, "standard_errors": {}, "definitions": {"valence_offset_eV": "The film's valence edge less the substrate's.", "conduction_offset_eV": "The film's conduction edge less the substrate's.", "work_of_separation_J_per_m2": "The energy to part the interface into two relaxed slabs, with the film still strained.", "shortest_distance_across_A": "The shortest distance between an atom of the substrate and one of the film.", "interface_dipole_eV": "How far joining raises the film's levels against the substrate's, from where a common vacuum level puts them."}, "search": ["the learned potential PET-MAD, with D3's dispersion, relaxed 32 placings, and has a work of separation of 3.63 J/m² for this one", "HoNiSb ends, before relaxing and in one cell of its face, in HoNiSb, HoNiSb at 2.2 Å", "HfPdSn ends, before relaxing and in one cell of its face, in HfPdSn, HfPdSn at 2.2 Å", "the potential has no spin, and was given Y in place of Ho"], "other_endings": [], "bonding": "shortest distance across 2.55 Å (Hf–Ni, the film's atom first); contacts within 1.17 times their covalent radii and 0.7 Å of both atoms' shortest: Hf–Ni 3.6 per nm² at 2.55 Å, Sn–Ni 3.6 per nm² at 2.72 Å, Pd–Sb 3.6 per nm² at 2.73 Å, Pd–Ho 3.6 per nm² at 2.85 Å, Hf–Sb 7.2 per nm² at 3.14 Å, Sn–Ho 7.2 per nm² at 3.15 Å", "structure": {"cell_A": [[4.436, 0.0, 0.0], [0.0, 6.273, 0.0], [0.0, 0.0, 56.0]], "symbols": "Ho Ni Sb Ho Ni Sb Ho Ni Sb Ho Ni Sb Ho Ni Sb Ho Ni Sb Ho Ni Sb Ho Ni Sb Ho Ni Sb Ho Ni Sb Hf Pd Sn Hf Pd Sn Hf Pd Sn Hf Pd Sn Hf Pd Sn Hf Pd Sn Hf Pd Sn Hf Pd Sn Hf Pd Sn Hf Pd Sn", "substrate_atoms": 30, "positions_from_the_learned_potential_A": [[2.21, 3.19, 6.73], [4.43, 1.5, 6.92], [2.22, 0.06, 6.67], [0.0, 6.27, 8.99], [2.22, 4.68, 8.98], [4.43, 3.15, 8.97], [2.22, 3.14, 11.22], [0.0, 1.57, 11.22], [2.22, 0.0, 11.22], [0.0, 0.0, 13.44], [2.22, 4.7, 13.44], [0.0, 3.14, 13.44], [2.22, 3.14, 15.66], [0.0, 1.57, 15.66], [2.22, 0.0, 15.66], [0.0, 0.0, 17.88], [2.22, 4.7, 17.88], [0.0, 3.14, 17.88], [2.22, 3.14, 20.1], [0.0, 1.57, 20.1], [2.22, 0.0, 20.1], [0.0, 0.0, 22.32], [2.22, 4.7, 22.33], [4.44, 3.14, 22.32], [2.22, 3.14, 24.54], [0.0, 1.57, 24.56], [2.22, 6.27, 24.56], [0.0, 6.27, 26.76], [2.22, 4.65, 26.88], [0.0, 3.16, 26.77], [4.43, 0.08, 49.03], [2.21, 4.79, 49.05], [4.43, 3.13, 49.33], [2.22, 3.25, 46.94], [0.0, 1.68, 46.87], [2.22, 0.11, 46.89], [4.44, 0.11, 44.66], [2.22, 4.81, 44.66], [0.0, 3.23, 44.66], [2.22, 3.24, 42.42], [0.0, 1.67, 42.42], [2.22, 0.1, 42.42], [4.44, 0.11, 40.18], [2.22, 4.81, 40.18], [0.0, 3.23, 40.18], [2.22, 3.24, 37.95], [0.0, 1.67, 37.95], [2.22, 0.1, 37.95], [4.44, 0.11, 35.71], [2.22, 4.81, 35.71], [0.0, 3.23, 35.71], [2.22, 3.24, 33.48], [4.43, 1.67, 33.48], [2.22, 0.1, 33.48], [0.0, 0.1, 31.24], [2.22, 4.8, 31.26], [0.0, 3.25, 31.26], [2.22, 3.25, 28.99], [0.0, 1.7, 29.07], [2.22, 0.06, 29.01]], "relaxed_positions_A": [[2.21, 3.19, 6.73], [4.43, 1.5, 6.92], [2.22, 0.06, 6.67], [0.0, 6.27, 8.99], [2.22, 4.68, 8.98], [4.43, 3.15, 8.97], [2.22, 3.14, 11.22], [0.0, 1.57, 11.22], [2.22, 0.0, 11.22], [0.0, 0.0, 13.44], [2.22, 4.7, 13.44], [0.0, 3.14, 13.44], [2.22, 3.14, 15.66], [0.0, 1.57, 15.66], [2.22, 0.0, 15.66], [0.0, 0.0, 17.88], [2.22, 4.7, 17.88], [0.0, 3.14, 17.88], [2.22, 3.14, 20.1], [0.0, 1.57, 20.1], [2.22, 0.0, 20.1], [0.0, 0.0, 22.32], [2.22, 4.7, 22.32], [4.44, 3.14, 22.31], [2.22, 3.14, 24.53], [0.0, 1.58, 24.54], [2.22, 6.27, 24.54], [0.0, 6.27, 26.75], [2.22, 4.66, 26.83], [0.0, 3.17, 26.74], [4.43, 0.08, 49.02], [2.21, 4.79, 49.05], [4.43, 3.13, 49.33], [2.22, 3.24, 46.94], [0.0, 1.67, 46.86], [2.22, 0.11, 46.88], [4.44, 0.1, 44.65], [2.22, 4.8, 44.65], [0.0, 3.23, 44.65], [2.22, 3.24, 42.42], [0.0, 1.67, 42.42], [2.22, 0.09, 42.41], [4.44, 0.1, 40.18], [2.22, 4.8, 40.18], [0.0, 3.23, 40.18], [2.22, 3.24, 37.94], [0.0, 1.67, 37.94], [2.22, 0.09, 37.94], [4.44, 0.1, 35.7], [2.22, 4.8, 35.7], [0.0, 3.23, 35.7], [2.22, 3.24, 33.47], [4.44, 1.67, 33.47], [2.22, 0.09, 33.46], [0.0, 0.11, 31.22], [2.22, 4.8, 31.23], [0.0, 3.24, 31.24], [2.22, 3.25, 28.96], [0.0, 1.69, 29.03], [2.22, 0.06, 28.98]], "largest_force_eV_per_A": 0.02}, "notes_on_the_results": {"warnings": ["Alone, the slab of HfPdSn has states deep in its gap, as a face that isn't fully reconstructed does. Its bare levels, the dipole and the work may therefore be far from a real surface's, and so may the line-up where the crystals hardly bond."]}, "run_times": ["structure search with the learned potential PET-MAD and D3 (60 atoms): 111 s on 16 vCPUs (Intel Xeon).", "r²SCAN+rVV10 potentials and edges of a bulk crystal in our DFT code, 2 runs (3 atoms): 6 to 12 s each on 16 vCPUs (AMD EPYC, Intel Xeon).", "HSE06 band edges of a bulk crystal in our DFT code (3 atoms): 23 s on 16 vCPUs (AMD EPYC).", "HSE06 band edges of a bulk crystal in our DFT code (3 atoms): 8 s on 16 vCPUs (AMD EPYC).", "r²SCAN+rVV10 relaxation of a slab in our DFT code, 3 runs (30 to 60 atoms): 78 to 184 s each on 16 vCPUs (AMD EPYC, Intel Xeon).", "r²SCAN+rVV10 single point of a slab in our DFT code, 3 runs (30 to 60 atoms): 33 to 212 s each on 16 vCPUs (AMD EPYC)."]}